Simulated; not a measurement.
{"series": "Adsorption of chlorinating gases on hydroxylated monoclinic ZrO₂(-111), with 4.5 bridging OH per nm²", "what_changes": "the gas", "about": "These values are gathered from the members' own records, and the series may have further members that aren't given here. A pair of members is compared in the methods that have both. The methods disagree on it if two put it in opposite orders, each by more than any stated margin, and it's otherwise too close to tell if one is within that margin. Signs are counted likewise. A percentage is null where the mean size is within the margin. Agreement between methods doesn't show that they're right.", "quantities": [{"quantity": "adsorption energy, in eV", "methods_and_checks": ["Plane-wave PAW DFT, with one adsorbate in a periodic slab's cell. A learned potential proposed the poses, r²SCAN+rVV10 relaxed the best, and the other functionals took its lowest structure, which they relaxed again on metals and left as it was elsewhere, so another form may be lower in them. Each value is for the lowest structure found in which the adsorbate stays whole, counted from the clean slab and the free adsorbate, and is negative for binding. A member that reacted in every start, or in effect in its lowest structure, is missing. Reactions weren't searched for and no barrier was calculated, so a member with no remark on a lower product may be only metastable too. Members can also differ in their cell, as each one's coverage shows, and unlike surfaces in their slab's thickness and in how fully they're ended."], "members": [{"member": "Cl2", "note": "0.8 per nm²; Cl bonded to the surface's Zr at 2.90 Å, hydrogen-bonded, with 1 Zr–O bond of the slab opened; the search also met a lower product of a reaction, at -0.97 eV in r²SCAN+rVV10; its class is unchecked against measurements", "r²SCAN+rVV10": -0.93, "rev-vdW-DF2": -0.83, "RPBE-D3": -0.65, "HSE06-D3": -0.79, "ωB97M-V": -0.47}, {"member": "BCl3", "note": "0.8 per nm²; B bonded to the surface's O at 1.40 Å, hydrogen-bonded, with 1 Zr–O bond of the slab opened; its class is unchecked against measurements", "r²SCAN+rVV10": -2.67, "rev-vdW-DF2": -2.3, "RPBE-D3": -2.0, "HSE06-D3": -2.87, "ωB97M-V": -2.8}, {"member": "SOCl2", "note": "0.8 per nm²; O bonded to the surface's Zr at 2.44 Å, hydrogen-bonded; the search also met a lower product of a reaction, at -2.93 eV in r²SCAN+rVV10; its class is unchecked against measurements", "r²SCAN+rVV10": -0.97, "rev-vdW-DF2": -0.81, "RPBE-D3": -0.58, "HSE06-D3": -1.02, "ωB97M-V": -0.98}], "agreement": {"margin": 0.05, "all methods": {"on_each_member's_sign": {"agree": 3, "disagree": 0}, "on_each_pair's_order": {"agree": 2, "disagree": 1}}, "rev-vdW-DF2 against r²SCAN+rVV10": {"on_each_member's_sign": {"agree": 3, "disagree": 0}, "on_each_pair's_order": {"agree": 2, "disagree": 0, "too_close_to_tell": 1}, "mean_difference": 0.21, "mean_absolute_difference_as_percent_of_the_mean_size": 13.8, "mean_absolute_difference_in_changes_between_members_as_percent_of_their_mean_size": 15.5}, "RPBE-D3 against r²SCAN+rVV10": {"on_each_member's_sign": {"agree": 3, "disagree": 0}, "on_each_pair's_order": {"agree": 2, "disagree": 0, "too_close_to_tell": 1}, "mean_difference": 0.447, "mean_absolute_difference_as_percent_of_the_mean_size": 29.3, "mean_absolute_difference_in_changes_between_members_as_percent_of_their_mean_size": 22.4}, "HSE06-D3 against r²SCAN+rVV10": {"on_each_member's_sign": {"agree": 3, "disagree": 0}, "on_each_pair's_order": {"agree": 2, "disagree": 0, "too_close_to_tell": 1}, "mean_difference": -0.0367, "mean_absolute_difference_as_percent_of_the_mean_size": 8.5, "mean_absolute_difference_in_changes_between_members_as_percent_of_their_mean_size": 19.5}, "ωB97M-V against r²SCAN+rVV10": {"on_each_member's_sign": {"agree": 3, "disagree": 0}, "on_each_pair's_order": {"agree": 2, "disagree": 0, "too_close_to_tell": 1}, "mean_difference": 0.107, "mean_absolute_difference_as_percent_of_the_mean_size": 13.1, "mean_absolute_difference_in_changes_between_members_as_percent_of_their_mean_size": 33.9}}}]}